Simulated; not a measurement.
{"material": "P6₃/mmc Zr(0001) on Fm-3m GeTe(111)", "family": "metals on semiconductors and insulators", "design": {"substrate": "GeTe Fm-3m", "film": "Zr", "fit": 1}, "method": "One abrupt interface between two stoichiometric slabs in vacuum, at 0 K, with the film strained to the substrate. Indices are on the axes of each space group's standard setting. Each crystal was relaxed beforehand in r²SCAN+rVV10 in VASP. The learned potential PET-MAD ranked its faces and endings, and with D3 chose the arrangement, and but for magnetic metals and some other magnets set the film's thinning and inner displacements and each slab's far face, which DFT holds as they are. r²SCAN+rVV10 in our DFT code (PAW, 480 eV, dipole correction) relaxed up to 6 Å on each side of the interface, and the same atoms of each slab alone, for up to three pairs of endings. The values are those of the pair with the highest work of separation less the cost of its two cuts, which is the potential's less what the bare slabs gain in DFT. Band edges are those of the unstrained bulk crystals in HSE06, plus any spin–orbit shift from r²SCAN in VASP, lined up by the atoms' potentials in each slab's middle, and followed to the interface along any field there.", "check_against_measurements": {"summary": "The barriers were compared with published measurements on 249 pairs, whatever face was measured and with a pair's two barriers related by its measured gap, and were 0.45 eV off for electrons and 0.53 for holes (root mean square), with the largest misses on wide gaps. Their differences between two substrates under one metal beat predicting none, though for electrons only narrowly without the gaps of over 5 eV, but those between two metals on one substrate didn't: they were 0.44 eV off against 0.38, though 70% of those measured at 0.2 eV or more had the right sign. The works were compared with those of 62 pairs, mostly from liquid drops on ceramics or glass and then raised by 28% (the median by which the solid metals' calculated surface energies exceed their liquids' measured surface tensions), and were 0.76 J/m² too high on average, most of all on nitrides, SiC and diamond, and their differences were worse than predicting none (1.04 against 0.54 J/m²). The dipole is unchecked. Where two metals' barriers were calculated to differ by 0.65 eV or more, the measured difference was typically a third of that, so a ranking of metals is the calculation's, and may not hold in real contacts. The 25 electron barriers that were calculated at 0.6 eV or less, with 1.5 eV or more for holes, were 0.5 eV too low on average. About a fifth of the library was added after this comparison: most of its magnets, ordered alloys and semimetals, every crystal of over 24 atoms, and those with Pr, Nd or a noble gas. Eleven electron barriers with those metals, seven of them Cr's, were then 0.77 eV off, or 0.43 without Cr on BN, which was 2.2 eV too low. Three more were stopped unfinished.", "properties": {"electron barrier": {"bar": "missed, with an error in a change of substrate of 0.63 eV, against a bar of 0.40 and 1.31 for predicting no change", "least_change_taken_as_resolved": "0.65 eV"}, "hole barrier": {"bar": "missed, with an error in a change of substrate of 0.80 eV, against a bar of 0.40 and 1.71 for predicting no change", "least_change_taken_as_resolved": "0.8 eV"}}, "failed": {"a barrier's change between two metals on one substrate": "an error of 0.44 eV, against a bar of 0.40 and 0.38 for predicting no change", "work of separation": "an error in a change of 1.04 J/m², against a bar of 0.45 and 0.54 for predicting no change"}}, "known_limit": "Against measurements of liquid metals on crystals with a gap, this method's works of separation did worse than predicting no change. They are those of ideal, clean faces, and can be many times the measured ones, above all on diamond, SiC and nitrides. Our DFT code often warns that a k-mesh, which is shifted off Γ, lacks the crystal's symmetry. For 107 bulk crystals with that warning, the HSE06 gaps were within 0.1 eV of VASP's. Its effect on the slabs is untested.", "warnings": ["Spin–orbit coupling may close or invert GeTe's gap, which these edges don't allow for, so they may be out by a few tenths of an eV.", "Nothing tests how far the two crystals would react in time, or whether this interface could be grown. Other faces, endings or oxygen contents can give very different values."], "caution": "Some of these results are doubtful; see the notes after them.", "substrate": {"formula": "GeTe", "space_group": "Fm-3m", "lattice_lengths_A": [5.945, 5.945, 5.945], "face": "(111)", "cells_in_the_ending": 2, "outer_planes_before_relaxing": "Ge, Te₂ at 1.7 Å", "on_the_relaxed_bare_face": "each element's outermost atom lies at a depth of 0.0 Å for Ge and 0.1 Å for Te", "hse06_gap_eV": 0.28, "r2scan_rvv10_gap_without_spin_orbit_coupling_eV": 0.12, "spin_orbit_coupling_included": true, "bare_ionisation_energy_eV": 4.61, "bare_electron_affinity_eV": 4.33}, "film": {"formula": "Zr", "space_group": "P6_3/mmc", "lattice_lengths_A": [3.236, 3.236, 5.14], "face": "(0001)", "cells_in_the_ending": 1, "outer_planes_before_relaxing": "Zr, Zr at 2.6 Å", "note": "The lattice lengths are the unstrained crystal's, and the bare levels the strained film's.", "bare_work_function_eV": 4.41}, "fit": "7 cells of Zr(0001) on 4 of GeTe(111), with [41-50] along [01-1], in 61.2 Å² and 91 atoms; the film is strained by −1.8% and −1.8% in the plane and +1.2% along its normal", "values": {"electron_barrier_eV": 0.04, "hole_barrier_eV": 0.24, "work_of_separation_J_per_m2": 2.5, "shortest_distance_across_A": 2.79, "interface_dipole_eV": 0.04}, "standard_errors": {"electron_barrier_eV": 0.2, "hole_barrier_eV": 0.2, "interface_dipole_eV": 0.2}, "definitions": {"electron_barrier_eV": "The substrate's conduction edge less the Fermi level.", "hole_barrier_eV": "The Fermi level less the substrate's valence edge.", "work_of_separation_J_per_m2": "The energy to part the interface into two relaxed slabs, with the film still strained.", "shortest_distance_across_A": "The shortest distance between an atom of the substrate and one of the film.", "interface_dipole_eV": "How far joining raises the film's levels against the substrate's, from where a common vacuum level puts them.", "standard_errors": "Rough allowances for tied endings, a field in a slab, charge in r²SCAN's bands or a semimetal's gap on the k-mesh. They aren't statistical, and leave out the method's own error."}, "search": ["the learned potential PET-MAD, with D3's dispersion, relaxed 32 placings, and has a work of separation of 2.56 J/m² for this one", "GeTe(111) is made neutral by a partly filled outer plane, and ends, before relaxing and in 2 cells of its face, in Ge, Te₂ at 1.7 Å", "Zr ends, before relaxing and in one cell of its face, in Zr, Zr at 2.6 Å"], "other_endings": [], "bonding": "shortest distance across 2.79 Å (Zr–Ge, the film's atom first); contacts within 1.17 times their covalent radii and 0.7 Å of both atoms' shortest: Zr–Ge 9.8 per nm² at 2.79–3.11 Å, Zr–Te 18.0 per nm² at 2.88–3.38 Å", "structure": {"cell_A": [[4.204, 7.281, 0.0], [-8.407, 0.0, 0.0], [0.0, 0.0, 50.4]], "symbols": "Ge Te Te Ge Ge Te Te Ge Ge Te Te Ge Ge Te Te Ge Ge Te Te Ge Ge Te Te Ge Ge Te Te Ge Ge Te Te Ge Ge Te Te Ge Ge Te Te Ge Ge Te Te Ge Ge Te Te Ge Ge Te Te Ge Ge Te Te Ge Zr Zr Zr Zr Zr Zr Zr Zr Zr Zr Zr Zr Zr Zr Zr Zr Zr Zr Zr Zr Zr Zr Zr Zr Zr Zr Zr Zr Zr Zr Zr Zr Zr Zr Zr", "substrate_atoms": 56, "positions_from_the_learned_potential_A": [[-2.09, 6.06, 7.59], [-4.19, 4.82, 8.96], [-2.1, 1.15, 8.98], [0.01, 0.04, 10.52], [-2.1, 3.71, 11.03], [-2.1, 6.01, 12.58], [-4.2, 2.41, 12.5], [-2.1, 1.21, 14.27], [-0.0, 4.85, 14.27], [-4.2, 7.28, 15.98], [-2.1, 3.64, 15.98], [-4.2, 2.43, 17.7], [-2.1, 6.07, 17.7], [-2.1, 1.21, 19.41], [-0.0, 4.85, 19.41], [-2.1, 3.64, 21.13], [4.2, 7.28, 21.13], [-4.2, 2.43, 22.85], [-2.1, 6.07, 22.85], [-4.2, 4.85, 24.56], [-2.1, 1.21, 24.56], [-2.18, 3.66, 26.39], [-4.21, 7.22, 26.36], [-2.2, 6.03, 27.9], [-4.2, 2.45, 27.97], [-4.03, 4.95, 30.06], [-2.02, 1.16, 30.19], [-1.25, 3.81, 30.38], [2.12, 6.06, 7.59], [0.01, 4.82, 8.96], [-6.3, 1.15, 8.98], [-4.2, 0.04, 10.52], [2.11, 3.71, 11.03], [2.1, 6.01, 12.58], [0.0, 2.41, 12.5], [-6.31, 1.21, 14.27], [-4.2, 4.85, 14.27], [0.0, 7.28, 15.98], [-6.31, 3.64, 15.98], [0.0, 2.43, 17.7], [2.1, 6.07, 17.7], [-6.31, 1.21, 19.41], [-4.2, 4.85, 19.41], [2.1, 3.64, 21.13], [-0.0, 7.28, 21.13], [0.0, 2.43, 22.85], [2.1, 6.07, 22.85], [0.0, 4.85, 24.56], [-6.31, 1.21, 24.56], [-6.24, 3.65, 26.38], [-4.16, 0.03, 26.4], [2.14, 6.04, 27.88], [0.05, 2.78, 28.36], [-0.1, 6.3, 30.38], [-6.62, 1.22, 30.13], [1.36, 3.9, 30.43], [-2.31, 6.75, 42.81], [-5.31, 0.87, 40.36], [-2.31, 6.77, 37.73], [-5.35, 0.83, 35.1], [-2.38, 6.62, 32.39], [-2.91, 3.63, 42.81], [-1.7, 5.03, 40.36], [-2.91, 3.65, 37.73], [-1.76, 5.05, 35.17], [-2.96, 3.59, 32.5], [0.09, 4.67, 42.81], [1.3, 6.07, 40.36], [0.09, 4.69, 37.73], [1.33, 6.08, 35.18], [0.05, 4.64, 32.79], [-3.51, 0.51, 42.81], [-2.3, 1.91, 40.36], [-3.51, 0.53, 37.73], [-2.26, 1.94, 35.08], [-3.53, 0.58, 32.68], [-0.51, 1.55, 42.81], [0.7, 2.95, 40.36], [-0.51, 1.57, 37.73], [0.71, 2.92, 35.21], [-0.3, 1.67, 32.42], [-5.92, 2.59, 42.81], [-4.7, 3.99, 40.36], [-5.91, 2.61, 37.73], [-4.71, 4.03, 35.08], [-5.89, 2.63, 32.63], [3.09, 5.71, 42.81], [-4.1, 7.11, 40.36], [3.1, 5.73, 37.73], [-4.13, 7.11, 35.02], [2.93, 5.84, 32.39]], "relaxed_positions_A": [[-2.09, 6.06, 7.59], [-4.19, 4.82, 8.96], [-2.1, 1.15, 8.98], [0.01, 0.04, 10.52], [-2.1, 3.71, 11.03], [-2.1, 6.01, 12.58], [-4.2, 2.41, 12.5], [-2.1, 1.21, 14.27], [0.0, 4.85, 14.27], [-4.2, 7.28, 15.98], [-2.1, 3.64, 15.98], [-4.2, 2.43, 17.7], [-2.1, 6.07, 17.7], [-2.1, 1.21, 19.41], [0.0, 4.85, 19.41], [-2.1, 3.64, 21.13], [4.2, 7.28, 21.13], [-4.2, 2.43, 22.85], [-2.1, 6.07, 22.85], [-4.2, 4.85, 24.56], [-2.1, 1.21, 24.56], [-2.15, 3.66, 26.29], [-4.19, 7.24, 26.26], [-2.18, 6.1, 27.75], [-4.23, 2.39, 27.89], [-3.89, 4.97, 29.91], [-1.99, 1.09, 29.93], [-1.15, 3.77, 30.33], [2.12, 6.06, 7.59], [0.01, 4.82, 8.96], [-6.3, 1.15, 8.98], [-4.2, 0.04, 10.52], [2.11, 3.71, 11.03], [2.1, 6.01, 12.58], [0.0, 2.41, 12.5], [-6.31, 1.21, 14.27], [-4.2, 4.85, 14.27], [0.0, 7.28, 15.98], [-6.31, 3.64, 15.98], [0.0, 2.43, 17.7], [2.1, 6.07, 17.7], [-6.31, 1.21, 19.41], [-4.2, 4.85, 19.41], [2.1, 3.64, 21.13], [0.0, 7.28, 21.13], [0.0, 2.43, 22.85], [2.1, 6.07, 22.85], [0.0, 4.85, 24.56], [-6.31, 1.21, 24.56], [-6.26, 3.6, 26.29], [-4.17, 0.03, 26.31], [2.21, 5.64, 28.35], [-0.17, 2.67, 28.24], [-0.15, 6.37, 30.32], [-6.57, 1.33, 29.92], [1.5, 4.06, 30.29], [-2.31, 6.75, 42.76], [-5.3, 0.87, 40.31], [-2.3, 6.77, 37.68], [-5.34, 0.87, 35.02], [-2.33, 6.78, 32.31], [-2.91, 3.63, 42.76], [-1.7, 5.03, 40.31], [-2.9, 3.65, 37.68], [-1.79, 5.12, 35.05], [-2.94, 3.69, 32.46], [0.09, 4.67, 42.76], [1.3, 6.07, 40.31], [0.1, 4.69, 37.68], [1.35, 6.12, 35.08], [0.1, 4.68, 32.69], [-3.51, 0.51, 42.76], [-2.3, 1.91, 40.31], [-3.5, 0.53, 37.68], [-2.26, 2.01, 35.03], [-3.44, 0.62, 32.58], [-0.51, 1.55, 42.76], [0.7, 2.95, 40.31], [-0.5, 1.57, 37.68], [0.71, 2.93, 35.12], [-0.42, 1.62, 32.37], [-5.91, 2.59, 42.76], [-4.7, 3.99, 40.31], [-5.91, 2.61, 37.68], [-4.73, 4.03, 35.02], [-5.89, 2.63, 32.52], [3.1, 5.71, 42.76], [-4.1, 7.11, 40.31], [3.1, 5.73, 37.68], [-4.12, 7.14, 34.93], [3.06, 5.78, 32.36]], "largest_force_eV_per_A": 0.054}, "notes_on_the_results": {"warnings": ["Alone, the slab of GeTe has states deep in its gap, as a face that isn't fully reconstructed does. Its bare levels, the dipole and the work may therefore be far from a real surface's, and so may the line-up where the crystals hardly bond.", "The Fermi level has reached r²SCAN's own conduction band, whose carriers hold it back, so the barriers are less sure. The edges are read just behind the relaxed atoms.", "The joined cell has rearranged, moving an atom of Te in GeTe by 1.6 Å, and another search could end elsewhere.", "Alone, the slab of GeTe has rearranged, moving an atom of Ge by 3.7 Å. Its bare levels are that slab's, and the work is measured against it."]}, "run_times": ["structure search with the learned potential PET-MAD and D3 (91 atoms): 135 s on 16 vCPUs (Intel Xeon).", "r²SCAN+rVV10 potentials and edges of a bulk crystal in our DFT code (2 atoms): 3 s on 16 vCPUs (AMD EPYC).", "HSE06 band edges of a bulk crystal in our DFT code (2 atoms): 5 s on 16 vCPUs (AMD EPYC).", "r²SCAN+rVV10 relaxation of a slab in our DFT code, 3 runs (35 to 91 atoms): 42 to 191 s each on 16 vCPUs (Intel Xeon).", "r²SCAN+rVV10 single point of a slab in our DFT code (91 atoms): 187 s on 60 vCPUs (Intel Xeon).", "r²SCAN+rVV10 single point of a slab in our DFT code, 2 runs (35 to 56 atoms): 164 to 169 s each on 16 vCPUs (Intel Xeon)."]}